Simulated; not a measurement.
{"formula": "Ba2Zr6O13", "space_group": "C2/m", "property": "lattice thermal conductivity", "of": {"temperature_K": 300}, "method": {"name": "harmonic phonons by finite displacements in r²SCAN", "program": "Our DFT code for the forces and phonopy 4.13 for the interpolation, with our own scripts for the force constants and sums", "known_error": "In our tests of r²SCAN, 11 of 136 crystals with a measured structure had an imaginary mode, and in 7 crystals whose lowest mode was at 20i to 73i cm⁻¹, VASP's lay within 9 cm⁻¹ of it."}, "notes": ["The electrons are smeared by 0.15 eV, which weakens any anomaly that comes from the Fermi surface.", "In a metal an imaginary mode can depend on the functional: in our test on a compound without moments, one of about 70i cm⁻¹ in r²SCAN was a real 75 in PBEsol.", "The k-points can move a metal's low modes far: in our tests a denser mesh raised one by half in one metal, and made a large imaginary one real in another.", "Wavevectors q are in the reciprocal axes of the conventional cell."], "caution": "Some of these results are doubtful; see the notes after them.", "structure": {"cell": {"a": 15.764, "b": 4.173, "c": 9.804, "beta": 96.97}, "sites": [["Ba", "4i", 0.4516, 0, 0.2163], ["Zr", "4i", 0.1207, 0, 0.1038], ["Zr", "4i", 0.1647, 0, 0.447], ["Zr", "4i", 0.2468, 0, 0.777], ["O", "2a", 0, 0, 0], ["O", "4i", 0.066, 0, 0.3022], ["O", "4i", 0.1286, 0, 0.6307], ["O", "4i", 0.169, 0, 0.9194], ["O", "4i", 0.2394, 0, 0.2571], ["O", "4i", 0.2999, 0, 0.5672], ["O", "4i", 0.3804, 0, 0.8783]], "relaxed_in": "r²SCAN", "starting_structure": "a guess, made by putting other elements into another crystal's structure, and relaxing or resizing it with learned potentials"}, "values": {"conductivity_W_per_m_K": null}, "ground_state": {"method": "r²SCAN", "program": "our DFT code", "energy_above_hull_meV_per_atom": 128, "magnetic_order": "none"}, "notes_on_the_results": {"notes": ["No conductivity was calculated, since the Boltzmann equation needs every phonon to be real.", "The imaginary modes weren't calculated again with more k-points, although too few can make one where the bands are steep.", "There are imaginary modes at 2 of the 6 wavevectors that were calculated. The lowest calculated mode is 127i cm⁻¹ at q = (1/2, 1/2, 1/2). It has 73% of its kinetic energy on Zr and 26% on O. O moves furthest. So the crystal, as calculated, would distort at 0 K, unless zero-point motion prevents it. Heat can make such a structure stable, which harmonic phonons can't show.", "The remaining notes are on the crystal's structure and ground state.", "The ground state's Fermi level lies about 1.2 eV above a gap of about 3.5 eV, with 2 electrons between them for every 21 atoms."]}, "run_times": {"this_property": ["Our DFT code, r²SCAN single point, 177 runs: from 18 s (21 atoms, 168 k-points) to 66 s (42 atoms, 84 k-points) on 16 vCPUs (AMD EPYC), summing to 2.2 h.", "phonopy, phonon spectrum and thermal properties from given force constants (21 atoms): 3 s on 4 vCPUs (AMD EPYC).", "phonopy, phonon density of states from given force constants (21 atoms): 2 s on 4 vCPUs (AMD EPYC).", "Together these used 35 vCPU-hours."]}}